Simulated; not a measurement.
{"material": "amorphous Si₅₂Al₄₈ oxynitride with 16% N", "family": "silicate, aluminate and oxynitride glasses", "design": {"Al": 48, "Mg": 0, "Sr": 0, "La": 0, "Y": 0, "Sc": 0, "Ta": 0, "Ti": 0, "nitrogen": 16}, "nominal_atomic_percent": {"Si": 19.77, "Al": 18.25, "O": 52.06, "N": 9.91}, "method": "One small cell of this glass, which a learned potential quenched from the melt. r²SCAN in the DFT code relaxed the atoms without spin, in a cell whose volume the potential had set, and HSE06 was run on the result. A gap lies between a cell's highest filled and lowest empty levels at Γ, so tail and defect states count. The formation energy is from the elements' crystals and O₂ and N₂ molecules, with no correction. The quench is many orders of magnitude faster than any real melt's, and the glass has no hydrogen or pores, so a deposited film may be denser or lighter. This composition may crystallise, unmix or lose nitrogen when it is really melted.", "check_against_measurements": "None of these values has been checked against measurements.", "atoms_in_the_cell": {"Al": 14, "N": 8, "O": 41, "Si": 16}, "shows_crystalline_order": false, "formation_energy_ev_per_atom": -2.658, "r2scan_gap_ev": 4.396, "hse06_gap_ev": 5.382, "relaxation": {"converged": true, "steps": 6, "energy_change_ev": -0.075, "largest_force_left_ev_per_angstrom": 0.053}, "structure_from_the_learned_potential": {"cubic_cell_side_angstrom": 10.021, "positions_angstrom": {"Al": [[9.836, 5.717, 3.428], [6.578, 1.436, 5.67], [7.21, 6.86, 4.513], [8.467, 9.497, 5.871], [6.608, 9.552, 3.295], [6.573, 9.909, 8.448], [7.348, 2.791, 0.142], [3.348, 0.436, 2.511], [9.009, 3.691, 5.383], [0.49, 8.839, 2.71], [5.399, 0.793, 0.998], [2.546, 7.191, 2.541], [9.355, 3.438, 2.073], [6.944, 4.22, 7.191]], "N": [[0.324, 2.349, 5.409], [8.415, 7.661, 5.598], [2.208, 9.078, 1.955], [4.696, 6.811, 9.201], [3.803, 6.745, 3.79], [2.88, 5.916, 1.246], [2.301, 8.333, 9.141], [5.689, 6.033, 1.797]], "O": [[9.169, 2.405, 0.467], [6.105, 5.51, 4.468], [2.547, 1.208, 4.016], [9.897, 0.021, 6.699], [0.471, 2.248, 8.113], [2.352, 1.023, 6.619], [7.268, 3.593, 8.7], [7.554, 9.148, 1.878], [8.451, 5.105, 6.616], [5.125, 0.254, 2.758], [4.832, 1.439, 5.553], [6.477, 1.162, 9.66], [4.535, 4.152, 0.293], [0.388, 7.086, 7.353], [7.875, 4.323, 1.303], [0.162, 10.018, 3.898], [5.345, 4.909, 7.251], [0.548, 2.25, 2.608], [3.592, 9.182, 5.008], [1.559, 3.491, 0.155], [0.901, 5.966, 9.524], [5.992, 8.189, 4.288], [7.865, 8.993, 9.17], [9.931, 8.767, 0.908], [4.727, 7.255, 6.399], [4.962, 9.277, 8.107], [6.134, 2.489, 1.556], [0.418, 4.913, 1.899], [8.044, 6.868, 0.549], [0.831, 7.182, 3.106], [8.153, 6.435, 3.016], [7.178, 0.293, 6.881], [8.921, 4.065, 3.683], [7.349, 2.999, 5.893], [4.391, 4.003, 3.003], [3.755, 1.823, 1.406], [7.506, 0.416, 4.496], [2.79, 6.029, 7.615], [4.493, 9.34, 0.533], [1.323, 0.801, 0.035], [0.25, 5.607, 5.139]], "Si": [[0.618, 2.232, 9.718], [4.466, 7.809, 4.921], [4.124, 8.478, 9.229], [4.649, 3.197, 1.612], [8.267, 8.467, 0.578], [4.955, 5.534, 3.332], [3.407, 0.734, 5.444], [0.785, 1.52, 3.993], [0.721, 1.374, 6.76], [4.438, 6.17, 7.587], [4.462, 5.791, 0.557], [1.52, 5.048, 0.682], [1.618, 6.877, 8.382], [1.518, 9.258, 0.35], [9.411, 6.461, 6.245], [7.395, 5.845, 1.621]]}}, "structure_relaxed_by_dft": {"cubic_cell_side_angstrom": 10.021, "positions_angstrom": {"Al": [[9.852, 5.717, 3.443], [6.564, 1.431, 5.676], [7.193, 6.847, 4.541], [8.455, 9.484, 5.911], [6.608, 9.543, 3.293], [6.566, 9.897, 8.444], [7.349, 2.791, 0.135], [3.352, 0.452, 2.512], [8.996, 3.658, 5.391], [0.489, 8.856, 2.705], [5.38, 0.81, 0.968], [2.545, 7.194, 2.528], [9.378, 3.445, 2.078], [6.944, 4.225, 7.199]], "N": [[0.299, 2.32, 5.418], [8.381, 7.655, 5.64], [2.207, 9.096, 1.958], [4.712, 6.827, 9.18], [3.786, 6.744, 3.787], [2.894, 5.931, 1.222], [2.307, 8.322, 9.143], [5.688, 6.031, 1.796]], "O": [[9.185, 2.417, 0.479], [6.086, 5.502, 4.462], [2.549, 1.208, 4.021], [9.882, 10.021, 6.748], [0.448, 2.244, 8.112], [2.332, 0.978, 6.625], [7.304, 3.632, 8.717], [7.578, 9.138, 1.89], [8.468, 5.087, 6.572], [5.134, 0.253, 2.732], [4.821, 1.424, 5.558], [6.484, 1.152, 9.656], [4.557, 4.165, 0.276], [0.372, 7.114, 7.374], [7.879, 4.318, 1.338], [0.172, 10.016, 3.911], [5.337, 4.899, 7.253], [0.556, 2.245, 2.617], [3.579, 9.173, 5.007], [1.58, 3.49, 0.142], [0.899, 5.936, 9.498], [5.987, 8.182, 4.28], [7.844, 8.963, 9.173], [9.942, 8.772, 0.895], [4.742, 7.248, 6.386], [4.939, 9.303, 8.096], [6.126, 2.488, 1.546], [0.442, 4.919, 1.9], [8.056, 6.849, 0.562], [0.823, 7.192, 3.065], [8.148, 6.426, 3.045], [7.177, 0.314, 6.896], [8.966, 4.071, 3.699], [7.338, 2.992, 5.902], [4.365, 4.017, 2.986], [3.762, 1.836, 1.406], [7.496, 0.416, 4.501], [2.792, 6.042, 7.598], [4.467, 9.348, 0.53], [1.329, 0.805, 0.021], [0.294, 5.675, 5.137]], "Si": [[0.623, 2.241, 9.713], [4.456, 7.809, 4.915], [4.12, 8.493, 9.219], [4.655, 3.215, 1.602], [8.266, 8.452, 0.576], [4.941, 5.537, 3.326], [3.397, 0.722, 5.452], [0.784, 1.52, 4.002], [0.71, 1.352, 6.77], [4.441, 6.165, 7.573], [4.481, 5.803, 0.535], [1.53, 5.048, 0.671], [1.615, 6.869, 8.374], [1.524, 9.262, 0.344], [9.427, 6.468, 6.246], [7.397, 5.842, 1.643]]}}, "run_times": ["a learned potential's quench at 7 K/ps in LAMMPS, 4 melts to a run, 4 runs (397 to 402 atoms): 4,884 to 5,503 s each on 4 vCPUs (AMD EPYC).", "a learned potential's quench of 6 small cells in LAMMPS (79 atoms): 287 s on 4 vCPUs (AMD EPYC).", "r²SCAN relaxation, 6 runs (79 to 84 atoms): 25 to 108 s each on 16 vCPUs (AMD EPYC).", "r²SCAN single point, 6 runs (79 to 84 atoms): 5 to 9 s each on 16 vCPUs (AMD EPYC).", "HSE06 single point, 6 runs (79 to 84 atoms): 12 to 23 s each on 16 vCPUs (AMD EPYC)."]}